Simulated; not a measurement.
{"material": "P4/mbm Hf₃Ge₂(100) on Cmc2₁ Mg₂PN₃(100)", "family": "metals on semiconductors and insulators", "design": {"substrate": "Mg2PN3", "film": "Hf3Ge2", "fit": 1}, "method": "One abrupt interface between two stoichiometric slabs in vacuum, at 0 K, with the film strained to the substrate. Indices are on the axes of each space group's standard setting. Each crystal was relaxed beforehand in r²SCAN+rVV10 in VASP. The learned potential PET-MAD ranked its faces and endings, and with D3 chose the arrangement, and but for magnetic metals and some other magnets set the film's thinning and inner displacements and each slab's far face, which DFT holds as they are. r²SCAN+rVV10 in our DFT code (PAW, 480 eV, dipole correction) relaxed up to 6 Å on each side of the interface, and the same atoms of each slab alone, for up to three pairs of endings. The values are those of the pair with the highest work of separation less the cost of its two cuts, which is the potential's less what the bare slabs gain in DFT. Band edges are those of the unstrained bulk crystals in HSE06, plus any spin–orbit shift from r²SCAN in VASP, lined up by the atoms' potentials in each slab's middle, and followed to the interface along any field there.", "check_against_measurements": {"summary": "The barriers were compared with published measurements on 249 pairs, whatever face was measured and with a pair's two barriers related by its measured gap, and were 0.45 eV off for electrons and 0.53 for holes (root mean square), with the largest misses on wide gaps. Their differences between two substrates under one metal beat predicting none, though for electrons only narrowly without the gaps of over 5 eV, but those between two metals on one substrate didn't: they were 0.44 eV off against 0.38, though 70% of those measured at 0.2 eV or more had the right sign. The works were compared with those of 62 pairs, mostly from liquid drops on ceramics or glass and then raised by 28% (the median by which the solid metals' calculated surface energies exceed their liquids' measured surface tensions), and were 0.76 J/m² too high on average, most of all on nitrides, SiC and diamond, and their differences were worse than predicting none (1.04 against 0.54 J/m²). The dipole is unchecked. Where two metals' barriers were calculated to differ by 0.65 eV or more, the measured difference was typically a third of that, so a ranking of metals is the calculation's, and may not hold in real contacts. The 25 electron barriers that were calculated at 0.6 eV or less, with 1.5 eV or more for holes, were 0.5 eV too low on average. About a fifth of the library was added after this comparison: most of its magnets, ordered alloys and semimetals, every crystal of over 24 atoms, and those with Pr, Nd or a noble gas. Eleven electron barriers with those metals, seven of them Cr's, were then 0.77 eV off, or 0.43 without Cr on BN, which was 2.2 eV too low. Three more were stopped unfinished.", "properties": {"electron barrier": {"bar": "missed, with an error in a change of substrate of 0.63 eV, against a bar of 0.40 and 1.31 for predicting no change", "least_change_taken_as_resolved": "0.65 eV"}, "hole barrier": {"bar": "missed, with an error in a change of substrate of 0.80 eV, against a bar of 0.40 and 1.71 for predicting no change", "least_change_taken_as_resolved": "0.8 eV"}}, "failed": {"a barrier's change between two metals on one substrate": "an error of 0.44 eV, against a bar of 0.40 and 0.38 for predicting no change", "work of separation": "an error in a change of 1.04 J/m², against a bar of 0.45 and 0.54 for predicting no change"}}, "known_limit": "Against measurements of liquid metals on crystals with a gap, this method's works of separation did worse than predicting no change. They are those of ideal, clean faces, and can be many times the measured ones, above all on diamond, SiC and nitrides.", "warnings": ["Nothing tests how far the two crystals would react in time, or whether this interface could be grown. Other faces, endings or oxygen contents can give very different values."], "substrate": {"formula": "Mg2PN3", "space_group": "Cmc2_1", "lattice_lengths_A": [9.699, 5.637, 4.687], "face": "(100)", "cells_in_the_ending": 1, "outer_planes_before_relaxing": "Mg₂N₂, P₂N₂ at 1.6 Å, Mg₂N₂ at 3.1 Å", "on_the_relaxed_bare_face": "each element's outermost atom lies at a depth of 0.0 Å for Mg, 0.1 Å for N and 1.5 Å for P", "hse06_gap_eV": 5.15, "r2scan_rvv10_gap_without_spin_orbit_coupling_eV": 4.32, "spin_orbit_coupling_included": false, "bare_ionisation_energy_eV": 4.45, "bare_electron_affinity_eV": -0.7}, "film": {"formula": "Hf3Ge2", "space_group": "P4/mbm", "lattice_lengths_A": [7.088, 7.088, 3.684], "face": "(100)", "cells_in_the_ending": 1, "outer_planes_before_relaxing": "Hf, HfGe at 1.1 Å, HfGe at 2.5 Å", "on_the_relaxed_bare_face": "each element's outermost atom lies at a depth of 0.0 Å for Hf and 0.7 Å for Ge", "note": "The lattice lengths are the unstrained crystal's, and the bare levels the strained film's.", "bare_work_function_eV": 3.5}, "fit": "4 cells of Hf₃Ge₂(100) on 4 of Mg₂PN₃(100), with [001] along [01-1], in 105.7 Å² and 272 atoms; the film is strained by +4.3% and −3.0% in the plane and +0.0% along its normal", "values": {"electron_barrier_eV": 2.95, "hole_barrier_eV": 2.2, "work_of_separation_J_per_m2": 2.18, "shortest_distance_across_A": 2.04, "interface_dipole_eV": 1.25}, "standard_errors": {}, "definitions": {"electron_barrier_eV": "The substrate's conduction edge less the Fermi level.", "hole_barrier_eV": "The Fermi level less the substrate's valence edge.", "work_of_separation_J_per_m2": "The energy to part the interface into two relaxed slabs, with the film still strained.", "shortest_distance_across_A": "The shortest distance between an atom of the substrate and one of the film.", "interface_dipole_eV": "How far joining raises the film's levels against the substrate's, from where a common vacuum level puts them."}, "search": ["the learned potential PET-MAD, with D3's dispersion, relaxed 32 placings of 2 pairs of endings, and has a work of separation of 2.25 J/m² for this one", "Mg₂PN₃ ends, before relaxing and in one cell of its face, in Mg₂N₂, P₂N₂ at 1.6 Å, Mg₂N₂ at 3.1 Å", "Hf₃Ge₂ ends, before relaxing and in one cell of its face, in Hf, HfGe at 1.1 Å, HfGe at 2.5 Å"], "other_endings": ["in the same DFT with Hf₃Ge₂ ending in HfGe, HfGe at 1.6 Å, Hf at 2.6 Å, which ranks 0.83 J/m² behind: electron barrier 2.61 eV, hole barrier 2.54 eV, dipole +2.24 eV and work of separation 1.35 J/m², with a bare work function of 4.16 eV for Hf₃Ge₂ and Hf–N nearest across (its joined cell's furthest atom, of Hf, moved 0.60 Å)"], "bonding": "shortest distance across 2.04 Å (Hf–N, the film's atom first); contacts within 1.17 times their covalent radii and 0.7 Å of both atoms' shortest: Hf–N 3.8 per nm² at 2.04–2.11 Å, Ge–Mg 3.8 per nm² at 2.71–3.02 Å, Hf–Mg 3.8 per nm² at 3.22–3.28 Å", "structure": {"cell_A": [[4.687, 5.637, 0.0], [-9.373, 11.274, 0.0], [0.0, 0.0, 46.08]], "symbols": "Mg Mg N N P P N N N N Mg Mg Mg Mg N N P P N N N N Mg Mg Mg Mg N N P P N N N N Mg Mg Mg Mg N N P P N N N N Mg Mg Mg Mg N N P P N N N N Mg Mg Mg Mg N N P P N N N N Mg Mg Mg Mg N N P P N N N N Mg Mg Mg Mg N N P P N N N N Mg Mg Mg Mg N N P P N N N N Mg Mg Mg Mg N N P P N N N N Mg Mg Mg Mg N N P P N N N N Mg Mg Mg Mg N N P P N N N N Mg Mg Mg Mg N N P P N N N N Mg Mg Mg Mg N N P P N N N N Mg Mg Mg Mg N N P P N N N N Mg Mg Mg Mg N N P P N N N N Mg Mg Ge Hf Hf Ge Hf Ge Hf Hf Ge Hf Ge Hf Hf Ge Hf Ge Hf Hf Ge Hf Ge Hf Hf Ge Hf Ge Hf Hf Ge Hf Ge Hf Hf Ge Hf Ge Hf Hf Ge Hf Ge Hf Hf Ge Hf Ge Hf Hf Ge Hf Ge Hf Hf Ge Hf Ge Hf Hf Ge Hf Ge Hf Hf Ge Hf Ge Hf Hf Ge Hf Ge Hf Hf Ge Hf Ge Hf Hf Ge Hf", "substrate_atoms": 192, "positions_from_the_learned_potential_A": [[-2.31, 7.53, 6.69], [0.04, 9.38, 6.69], [-0.22, 7.37, 6.79], [-2.56, 9.55, 6.79], [-2.24, 10.34, 8.16], [-4.58, 6.57, 8.16], [-0.57, 10.66, 8.18], [-2.92, 6.25, 8.18], [-2.58, 9.56, 9.55], [-0.23, 7.35, 9.55], [-0.01, 9.4, 9.78], [-2.35, 7.51, 9.78], [-2.35, 10.34, 11.45], [-0.01, 6.57, 11.45], [-0.24, 10.16, 11.67], [-2.58, 6.75, 11.67], [-2.24, 7.54, 13.04], [-4.59, 9.37, 13.04], [-0.58, 7.84, 13.04], [-2.92, 9.08, 13.04], [-2.58, 6.75, 14.4], [-0.24, 10.16, 14.4], [-0.01, 6.57, 14.62], [-2.35, 10.34, 14.62], [-2.35, 7.52, 16.3], [-0.01, 9.39, 16.3], [-0.24, 7.35, 16.52], [-2.58, 9.56, 16.52], [-2.24, 10.36, 17.89], [-4.59, 6.55, 17.89], [-0.58, 10.65, 17.89], [-2.92, 6.26, 17.89], [-2.58, 9.56, 19.25], [-0.24, 7.35, 19.25], [0.0, 9.38, 19.44], [-2.35, 7.52, 19.45], [-2.31, 10.31, 21.16], [-0.02, 6.53, 21.14], [-0.21, 10.14, 21.33], [-2.62, 6.77, 21.32], [-2.26, 7.53, 22.69], [-4.53, 9.42, 22.76], [-0.61, 7.8, 22.7], [-2.89, 9.09, 22.77], [-2.55, 6.64, 24.0], [-0.19, 10.21, 24.02], [-0.47, 6.45, 24.32], [-2.2, 10.3, 24.43], [-2.31, 13.17, 6.69], [-4.65, 9.38, 6.69], [-4.9, 7.37, 6.79], [-7.24, 9.55, 6.79], [-6.93, 10.34, 8.16], [-4.58, 12.21, 8.16], [-5.26, 10.66, 8.18], [-2.92, 11.89, 8.18], [-7.26, 9.56, 9.55], [-4.92, 7.35, 9.55], [-4.7, 9.4, 9.78], [-2.35, 13.15, 9.78], [-7.04, 10.34, 11.45], [-4.69, 6.57, 11.45], [-4.92, 10.16, 11.67], [-2.58, 12.38, 11.67], [-2.24, 13.18, 13.04], [-4.59, 15.01, 13.04], [-5.27, 7.84, 13.04], [-2.92, 14.71, 13.04], [-2.58, 12.38, 14.4], [-4.92, 10.16, 14.4], [-4.69, 6.57, 14.62], [-7.04, 10.34, 14.62], [-2.35, 13.16, 16.3], [-4.69, 9.39, 16.3], [-4.92, 7.35, 16.52], [-7.27, 9.56, 16.52], [-6.93, 10.36, 17.89], [-4.59, 12.19, 17.89], [-5.27, 10.65, 17.89], [-2.92, 11.89, 17.89], [-7.27, 9.56, 19.25], [-4.92, 7.35, 19.25], [-4.69, 9.4, 19.48], [-2.34, 13.15, 19.48], [-7.02, 10.41, 21.12], [-4.71, 6.57, 21.16], [-4.9, 10.22, 21.42], [-2.51, 12.36, 21.43], [-2.2, 13.24, 22.74], [-4.54, 15.07, 22.63], [-5.22, 7.89, 22.78], [-7.56, 9.11, 22.64], [-2.54, 12.53, 24.2], [-4.8, 10.23, 24.18], [-4.58, 6.62, 24.35], [-7.2, 10.31, 24.34], [-6.99, 13.17, 6.69], [-4.65, 15.02, 6.69], [-4.9, 13.0, 6.79], [2.13, 3.91, 6.79], [2.45, 4.71, 8.16], [0.1, 0.93, 8.16], [4.11, 5.02, 8.18], [-7.6, 11.89, 8.18], [2.11, 3.92, 9.55], [-4.92, 12.99, 9.55], [-4.7, 15.04, 9.78], [-7.04, 13.15, 9.78], [2.34, 4.7, 11.45], [-4.69, 12.21, 11.45], [-4.92, 15.8, 11.67], [-7.27, 12.38, 11.67], [-6.93, 13.18, 13.04], [0.1, 3.73, 13.04], [-5.27, 13.47, 13.04], [1.76, 3.44, 13.04], [-7.27, 12.38, 14.4], [-4.92, 15.8, 14.4], [-4.69, 12.21, 14.62], [2.34, 4.7, 14.62], [-7.04, 13.16, 16.3], [-4.69, 15.03, 16.3], [-4.92, 12.98, 16.52], [2.11, 3.93, 16.52], [2.44, 4.72, 17.89], [0.1, 0.91, 17.89], [4.11, 5.02, 17.89], [-7.61, 11.89, 17.89], [2.11, 3.93, 19.25], [-4.92, 12.98, 19.25], [-4.68, 15.02, 19.42], [-7.03, 13.18, 19.42], [2.35, 4.64, 21.18], [-4.64, 12.25, 21.15], [-4.9, 15.82, 21.26], [-7.29, 12.46, 21.28], [-6.92, 13.18, 22.66], [0.02, 3.63, 22.79], [-5.25, 13.55, 22.65], [1.71, 3.43, 22.82], [-7.12, 12.3, 23.96], [-4.81, 15.93, 23.94], [-4.94, 12.45, 24.36], [2.59, 4.47, 24.46], [2.38, 7.53, 6.69], [0.04, 3.74, 6.69], [-0.22, 1.73, 6.79], [-2.56, 3.91, 6.79], [-2.24, 4.71, 8.16], [0.1, 6.57, 8.16], [-0.57, 5.02, 8.18], [1.77, 6.25, 8.18], [-2.58, 3.92, 9.55], [-0.23, 1.71, 9.55], [-0.01, 3.76, 9.78], [2.33, 7.51, 9.78], [-2.35, 4.7, 11.45], [-0.01, 0.94, 11.45], [-0.24, 4.53, 11.67], [2.11, 6.75, 11.67], [2.44, 7.54, 13.04], [0.1, 9.37, 13.04], [-0.58, 2.2, 13.04], [1.76, 9.08, 13.04], [2.11, 6.75, 14.4], [-0.24, 4.53, 14.4], [-0.01, 0.94, 14.62], [-2.35, 4.7, 14.62], [2.34, 7.52, 16.3], [-0.01, 3.75, 16.3], [-0.24, 1.71, 16.52], [-2.58, 3.93, 16.52], [-2.24, 4.72, 17.89], [0.1, 6.55, 17.89], [-0.58, 5.02, 17.89], [1.76, 6.26, 17.89], [-2.58, 3.93, 19.25], [-0.24, 1.71, 19.25], [-0.03, 3.75, 19.49], [2.33, 7.5, 19.49], [-2.41, 4.69, 21.18], [-0.01, 0.94, 21.15], [-0.31, 4.47, 21.46], [2.09, 6.66, 21.39], [2.39, 7.45, 22.77], [0.09, 9.32, 22.7], [-0.62, 2.08, 22.82], [1.74, 8.98, 22.72], [1.93, 6.64, 24.15], [-0.44, 4.31, 24.21], [0.22, 0.98, 24.48], [-2.76, 4.6, 24.39], [-3.18, 5.24, 39.39], [-3.51, 7.81, 38.96], [-0.85, 5.81, 37.99], [-6.01, 7.38, 37.82], [-3.89, 5.77, 36.74], [-1.75, 4.19, 35.88], [-4.66, 8.58, 35.63], [-1.73, 6.46, 34.45], [-4.68, 6.31, 34.17], [-0.96, 3.66, 33.25], [-3.1, 5.24, 32.32], [-3.7, 7.9, 32.04], [-0.76, 5.82, 30.87], [-6.05, 7.33, 30.65], [-3.89, 5.79, 29.66], [-1.75, 4.27, 28.74], [-4.68, 8.54, 28.63], [-1.72, 6.54, 27.28], [-4.76, 6.39, 27.04], [-0.7, 3.81, 26.19], [-0.84, 8.06, 39.39], [-1.17, 10.63, 38.96], [1.5, 8.62, 37.99], [-3.66, 10.2, 37.82], [-1.54, 8.59, 36.74], [0.59, 7.01, 35.88], [-2.31, 11.4, 35.63], [0.61, 9.28, 34.45], [-2.34, 9.13, 34.17], [1.38, 6.48, 33.25], [-0.75, 8.05, 32.32], [-1.35, 10.72, 32.04], [1.59, 8.63, 30.88], [-3.69, 10.16, 30.66], [-1.54, 8.61, 29.67], [0.6, 7.11, 28.72], [-2.37, 11.36, 28.54], [0.61, 9.4, 27.24], [-2.38, 9.14, 26.99], [1.71, 6.77, 26.18], [-6.7, 12.29, 39.39], [2.34, 3.58, 38.96], [-4.36, 12.85, 37.99], [-0.15, 3.16, 37.82], [-7.4, 12.82, 36.74], [-5.27, 11.23, 35.88], [1.2, 4.35, 35.63], [-5.25, 13.51, 34.45], [1.18, 2.08, 34.17], [-4.48, 10.7, 33.25], [-6.61, 12.28, 32.32], [2.16, 3.67, 32.04], [-4.3, 12.81, 30.93], [-0.16, 3.15, 30.64], [-7.42, 12.83, 29.72], [-5.32, 11.21, 28.81], [1.22, 4.39, 28.52], [-5.32, 13.48, 27.43], [1.23, 2.07, 27.04], [-4.77, 10.31, 26.24], [-4.36, 15.11, 39.39], [0.0, 0.77, 38.96], [-6.71, 10.03, 37.99], [2.19, 5.97, 37.82], [-5.06, 15.64, 36.74], [-2.92, 14.05, 35.88], [-1.14, 1.53, 35.63], [-7.59, 10.69, 34.45], [3.52, 4.9, 34.17], [-2.13, 13.52, 33.25], [-4.27, 15.1, 32.32], [-0.18, 0.85, 32.04], [-6.65, 10.0, 30.93], [2.17, 5.96, 30.64], [-5.1, 15.62, 29.73], [-2.99, 14.01, 28.8], [-1.1, 1.56, 28.56], [-7.68, 10.67, 27.5], [3.56, 4.9, 27.09], [-2.39, 13.31, 26.15]], "relaxed_positions_A": [[-2.31, 7.53, 6.69], [0.04, 9.38, 6.69], [-0.22, 7.37, 6.79], [-2.56, 9.55, 6.79], [-2.24, 10.34, 8.16], [-4.58, 6.57, 8.16], [-0.57, 10.66, 8.18], [-2.92, 6.25, 8.18], [-2.58, 9.56, 9.55], [-0.23, 7.35, 9.55], [-0.01, 9.4, 9.78], [-2.35, 7.51, 9.78], [-2.35, 10.34, 11.45], [-0.01, 6.57, 11.45], [-0.24, 10.16, 11.67], [-2.58, 6.75, 11.67], [-2.24, 7.54, 13.04], [-4.59, 9.37, 13.04], [-0.58, 7.84, 13.04], [-2.92, 9.08, 13.04], [-2.58, 6.75, 14.4], [-0.24, 10.16, 14.4], [-0.01, 6.57, 14.62], [-2.35, 10.34, 14.62], [-2.35, 7.52, 16.3], [-0.01, 9.39, 16.3], [-0.24, 7.35, 16.52], [-2.58, 9.56, 16.52], [-2.24, 10.36, 17.89], [-4.59, 6.55, 17.89], [-0.58, 10.65, 17.89], [-2.92, 6.26, 17.89], [-2.58, 9.56, 19.25], [-0.24, 7.35, 19.25], [0.0, 9.38, 19.45], [-2.35, 7.52, 19.45], [-2.32, 10.31, 21.17], [-0.02, 6.54, 21.16], [-0.21, 10.13, 21.33], [-2.61, 6.78, 21.32], [-2.26, 7.53, 22.71], [-4.54, 9.4, 22.77], [-0.6, 7.81, 22.72], [-2.89, 9.1, 22.79], [-2.56, 6.64, 24.02], [-0.2, 10.21, 24.04], [-0.46, 6.49, 24.35], [-2.2, 10.31, 24.46], [-2.31, 13.17, 6.69], [-4.65, 9.38, 6.69], [-4.9, 7.37, 6.79], [-7.24, 9.55, 6.79], [-6.93, 10.34, 8.16], [-4.58, 12.21, 8.16], [-5.26, 10.66, 8.18], [-2.92, 11.89, 8.18], [-7.26, 9.56, 9.55], [-4.92, 7.35, 9.55], [-4.7, 9.4, 9.78], [-2.35, 13.15, 9.78], [-7.04, 10.34, 11.45], [-4.69, 6.57, 11.45], [-4.92, 10.16, 11.67], [-2.58, 12.38, 11.67], [-2.24, 13.18, 13.04], [-4.59, 15.01, 13.04], [-5.27, 7.84, 13.04], [-2.92, 14.71, 13.04], [-2.58, 12.38, 14.4], [-4.92, 10.16, 14.4], [-4.69, 6.57, 14.62], [-7.04, 10.34, 14.62], [-2.35, 13.16, 16.3], [-4.69, 9.39, 16.3], [-4.92, 7.35, 16.52], [-7.27, 9.56, 16.52], [-6.93, 10.36, 17.89], [-4.59, 12.19, 17.89], [-5.27, 10.65, 17.89], [-2.92, 11.89, 17.89], [-7.27, 9.56, 19.25], [-4.92, 7.35, 19.25], [-4.69, 9.4, 19.49], [-2.34, 13.15, 19.48], [-7.02, 10.41, 21.12], [-4.71, 6.57, 21.16], [-4.9, 10.21, 21.42], [-2.52, 12.36, 21.43], [-2.19, 13.24, 22.75], [-4.54, 15.07, 22.65], [-5.22, 7.87, 22.78], [-7.56, 9.1, 22.65], [-2.52, 12.55, 24.21], [-4.83, 10.19, 24.19], [-4.59, 6.62, 24.39], [-7.2, 10.31, 24.34], [-6.99, 13.17, 6.69], [-4.65, 15.02, 6.69], [-4.9, 13.0, 6.79], [2.13, 3.91, 6.79], [2.45, 4.71, 8.16], [0.1, 0.93, 8.16], [4.11, 5.02, 8.18], [-7.6, 11.89, 8.18], [2.11, 3.92, 9.55], [-4.92, 12.99, 9.55], [-4.7, 15.04, 9.78], [-7.04, 13.15, 9.78], [2.34, 4.7, 11.45], [-4.69, 12.21, 11.45], [-4.92, 15.8, 11.67], [-7.27, 12.38, 11.67], [-6.93, 13.18, 13.04], [0.1, 3.73, 13.04], [-5.27, 13.47, 13.04], [1.76, 3.44, 13.04], [-7.27, 12.38, 14.4], [-4.92, 15.8, 14.4], [-4.69, 12.21, 14.62], [2.34, 4.7, 14.62], [-7.04, 13.16, 16.3], [-4.69, 15.03, 16.3], [-4.92, 12.98, 16.52], [2.11, 3.93, 16.52], [2.44, 4.72, 17.89], [0.1, 0.91, 17.89], [4.11, 5.02, 17.89], [-7.61, 11.89, 17.89], [2.11, 3.93, 19.25], [-4.92, 12.98, 19.25], [-4.68, 15.02, 19.43], [-7.04, 13.18, 19.43], [2.35, 4.66, 21.18], [-4.65, 12.24, 21.16], [-4.9, 15.82, 21.27], [-7.28, 12.45, 21.3], [-6.92, 13.19, 22.68], [0.05, 3.66, 22.8], [-5.25, 13.55, 22.66], [1.73, 3.45, 22.82], [-7.13, 12.33, 24.0], [-4.79, 15.91, 23.98], [-4.94, 12.43, 24.37], [2.6, 4.51, 24.45], [2.38, 7.53, 6.69], [0.04, 3.74, 6.69], [-0.22, 1.73, 6.79], [-2.56, 3.91, 6.79], [-2.24, 4.71, 8.16], [0.1, 6.57, 8.16], [-0.57, 5.02, 8.18], [1.77, 6.25, 8.18], [-2.58, 3.92, 9.55], [-0.23, 1.71, 9.55], [-0.01, 3.76, 9.78], [2.33, 7.51, 9.78], [-2.35, 4.7, 11.45], [-0.01, 0.94, 11.45], [-0.24, 4.53, 11.67], [2.11, 6.75, 11.67], [2.44, 7.54, 13.04], [0.1, 9.37, 13.04], [-0.58, 2.2, 13.04], [1.76, 9.08, 13.04], [2.11, 6.75, 14.4], [-0.24, 4.53, 14.4], [-0.01, 0.94, 14.62], [-2.35, 4.7, 14.62], [2.34, 7.52, 16.3], [-0.01, 3.75, 16.3], [-0.24, 1.71, 16.52], [-2.58, 3.93, 16.52], [-2.24, 4.72, 17.89], [0.1, 6.55, 17.89], [-0.58, 5.02, 17.89], [1.76, 6.26, 17.89], [-2.58, 3.93, 19.25], [-0.24, 1.71, 19.25], [-0.03, 3.75, 19.5], [2.33, 7.5, 19.49], [-2.41, 4.7, 21.19], [-0.01, 0.94, 21.16], [-0.3, 4.49, 21.46], [2.09, 6.68, 21.41], [2.41, 7.48, 22.77], [0.09, 9.33, 22.71], [-0.6, 2.1, 22.81], [1.74, 9.0, 22.74], [2.01, 6.68, 24.18], [-0.4, 4.33, 24.23], [0.2, 0.98, 24.48], [-2.76, 4.62, 24.41], [-3.21, 5.24, 39.46], [-3.54, 7.81, 39.04], [-0.88, 5.81, 38.06], [-6.04, 7.38, 37.89], [-3.92, 5.77, 36.81], [-1.78, 4.19, 35.95], [-4.69, 8.58, 35.7], [-1.76, 6.46, 34.52], [-4.71, 6.31, 34.25], [-0.99, 3.66, 33.32], [-3.13, 5.24, 32.39], [-3.73, 7.9, 32.12], [-0.8, 5.82, 30.94], [-6.07, 7.33, 30.7], [-3.9, 5.79, 29.73], [-1.78, 4.25, 28.78], [-4.72, 8.53, 28.64], [-1.77, 6.53, 27.31], [-4.77, 6.38, 27.08], [-0.68, 3.8, 26.19], [-0.87, 8.06, 39.46], [-1.2, 10.63, 39.04], [1.47, 8.62, 38.06], [-3.69, 10.2, 37.89], [-1.57, 8.59, 36.81], [0.56, 7.01, 35.95], [-2.34, 11.4, 35.7], [0.58, 9.28, 34.52], [-2.37, 9.13, 34.25], [1.35, 6.48, 33.32], [-0.78, 8.05, 32.39], [-1.38, 10.72, 32.12], [1.54, 8.63, 30.95], [-3.71, 10.16, 30.7], [-1.55, 8.62, 29.73], [0.57, 7.1, 28.77], [-2.39, 11.33, 28.56], [0.56, 9.39, 27.27], [-2.4, 9.13, 27.03], [1.71, 6.75, 26.2], [-6.73, 12.29, 39.46], [2.31, 3.58, 39.04], [-4.39, 12.85, 38.06], [-0.18, 3.16, 37.89], [-7.43, 12.82, 36.81], [-5.3, 11.23, 35.95], [1.17, 4.35, 35.7], [-5.28, 13.51, 34.52], [1.15, 2.08, 34.25], [-4.5, 10.7, 33.32], [-6.64, 12.28, 32.39], [2.13, 3.67, 32.12], [-4.34, 12.82, 30.99], [-0.19, 3.15, 30.69], [-7.44, 12.81, 29.78], [-5.34, 11.2, 28.85], [1.2, 4.38, 28.56], [-5.36, 13.46, 27.46], [1.21, 2.05, 27.12], [-4.77, 10.31, 26.25], [-4.38, 15.11, 39.46], [-0.03, 0.77, 39.04], [-6.73, 10.03, 38.06], [2.17, 5.97, 37.89], [-5.09, 15.64, 36.81], [-2.95, 14.05, 35.95], [-1.17, 1.54, 35.7], [-7.62, 10.69, 34.52], [3.49, 4.9, 34.25], [-2.16, 13.52, 33.32], [-4.3, 15.1, 32.39], [-0.21, 0.85, 32.12], [-6.68, 10.0, 30.99], [2.15, 5.96, 30.69], [-5.11, 15.61, 29.78], [-3.0, 14.0, 28.85], [-1.12, 1.56, 28.58], [-7.71, 10.64, 27.5], [3.53, 4.88, 27.14], [-2.4, 13.3, 26.18]], "largest_force_eV_per_A": 0.029}, "run_times": ["structure search with the learned potential PET-MAD and D3 (272 atoms): 946 s on 16 vCPUs (AMD EPYC).", "r²SCAN+rVV10 potentials and edges of a bulk crystal in our DFT code (12 atoms): 14 s on 16 vCPUs (Intel Xeon).", "HSE06 band edges of a bulk crystal in our DFT code (12 atoms): 14 s on 16 vCPUs (AMD EPYC).", "r²SCAN+rVV10 relaxation of a slab in our DFT code, 5 runs (80 to 272 atoms): 137 to 1,280 s each on 16 vCPUs (AMD EPYC, Intel Xeon).", "r²SCAN+rVV10 single point of a slab in our DFT code, 2 runs (272 atoms): 487 to 508 s each on 60 vCPUs (Intel Xeon).", "r²SCAN+rVV10 single point of a slab in our DFT code, 3 runs (80 to 192 atoms): 90 to 442 s each on 16 vCPUs (Intel Xeon)."]}